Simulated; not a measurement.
{"material": "Pnma Ni₂Si(001) on P2/c ZnWO₄(110)", "family": "metals on semiconductors and insulators", "design": {"substrate": "ZnWO4", "film": "Ni2Si", "fit": 1}, "method": "One abrupt interface between two stoichiometric slabs in vacuum, at 0 K, with the film strained to the substrate. Indices are on the axes of each space group's standard setting. Each crystal was relaxed beforehand in r²SCAN+rVV10 in VASP. The learned potential PET-MAD ranked its faces and endings, and with D3 chose the arrangement, and but for magnetic metals and some other magnets set the film's thinning and inner displacements and each slab's far face, which DFT holds as they are. r²SCAN+rVV10 in our DFT code (PAW, 480 eV, dipole correction) relaxed up to 6 Å on each side of the interface, and the same atoms of each slab alone, for up to three pairs of endings. The values are those of the pair with the highest work of separation less the cost of its two cuts, which is the potential's less what the bare slabs gain in DFT. Band edges are those of the unstrained bulk crystals in HSE06, plus any spin–orbit shift from r²SCAN in VASP, lined up by the atoms' potentials in each slab's middle, and followed to the interface along any field there.", "check_against_measurements": {"summary": "The barriers were compared with published measurements on 249 pairs, whatever face was measured and with a pair's two barriers related by its measured gap, and were 0.45 eV off for electrons and 0.53 for holes (root mean square), with the largest misses on wide gaps. Their differences between two substrates under one metal beat predicting none, though for electrons only narrowly without the gaps of over 5 eV, but those between two metals on one substrate didn't: they were 0.44 eV off against 0.38, though 70% of those measured at 0.2 eV or more had the right sign. The works were compared with those of 62 pairs, mostly from liquid drops on ceramics or glass and then raised by 28% (the median by which the solid metals' calculated surface energies exceed their liquids' measured surface tensions), and were 0.76 J/m² too high on average, most of all on nitrides, SiC and diamond, and their differences were worse than predicting none (1.04 against 0.54 J/m²). The dipole is unchecked. Where two metals' barriers were calculated to differ by 0.65 eV or more, the measured difference was typically a third of that, so a ranking of metals is the calculation's, and may not hold in real contacts. The 25 electron barriers that were calculated at 0.6 eV or less, with 1.5 eV or more for holes, were 0.5 eV too low on average. About a fifth of the library was added after this comparison: most of its magnets, ordered alloys and semimetals, every crystal of over 24 atoms, and those with Pr, Nd or a noble gas. Eleven electron barriers with those metals, seven of them Cr's, were then 0.77 eV off, or 0.43 without Cr on BN, which was 2.2 eV too low. Three more were stopped unfinished.", "properties": {"electron barrier": {"bar": "missed, with an error in a change of substrate of 0.63 eV, against a bar of 0.40 and 1.31 for predicting no change", "least_change_taken_as_resolved": "0.65 eV"}, "hole barrier": {"bar": "missed, with an error in a change of substrate of 0.80 eV, against a bar of 0.40 and 1.71 for predicting no change", "least_change_taken_as_resolved": "0.8 eV"}}, "failed": {"a barrier's change between two metals on one substrate": "an error of 0.44 eV, against a bar of 0.40 and 0.38 for predicting no change", "work of separation": "an error in a change of 1.04 J/m², against a bar of 0.45 and 0.54 for predicting no change"}}, "known_limit": "Against measurements of liquid metals on crystals with a gap, this method's works of separation did worse than predicting no change. They are those of ideal, clean faces, and can be many times the measured ones, above all on diamond, SiC and nitrides.", "warnings": ["Nothing tests how far the two crystals would react in time, or whether this interface could be grown. Other faces, endings or oxygen contents can give very different values."], "caution": "Some of these results are doubtful; see the notes after them.", "substrate": {"formula": "ZnWO4", "space_group": "P2/c", "lattice_lengths_A": [4.661, 5.689, 4.908], "face": "(110)", "cells_in_the_ending": 1, "outer_planes_before_relaxing": "O, O at 1.1 Å, ZnWO₂ at 1.8 Å, ZnWO₂ at 2.8 Å (the cut goes through a plane of O₂, and leaves it partly filled, with O)", "on_the_relaxed_bare_face": "each element's outermost atom lies at a depth of 0.0 Å for O, 1.5 Å for W and 2.1 Å for Zn", "hse06_gap_eV": 4.35, "r2scan_rvv10_gap_without_spin_orbit_coupling_eV": 3.26, "spin_orbit_coupling_included": true, "bare_ionisation_energy_eV": 9.55, "bare_electron_affinity_eV": 5.2}, "film": {"formula": "Ni2Si", "space_group": "Pnma", "lattice_lengths_A": [4.913, 3.698, 6.996], "face": "(001)", "cells_in_the_ending": 1, "outer_planes_before_relaxing": "Ni, Si at 0.6 Å, Ni at 1.0 Å, Ni at 1.9 Å", "on_the_relaxed_bare_face": "each element's outermost atom lies at a depth of 0.0 Å for Ni and 0.4 Å for Si", "note": "The lattice lengths are the unstrained crystal's, and the bare levels the strained film's.", "bare_work_function_eV": 4.76}, "fit": "2 cells of Ni₂Si(001) on 1 of ZnWO₄(110), with [100] along [001], in 36.1 Å² and 108 atoms; the film is strained by +0.0% and −0.7% in the plane and +0.5% along its normal", "values": {"electron_barrier_eV": 0.59, "hole_barrier_eV": 3.76, "work_of_separation_J_per_m2": 1.47, "shortest_distance_across_A": 1.75, "interface_dipole_eV": -1.03}, "standard_errors": {"work_of_separation_J_per_m2": 0.01, "electron_barrier_eV": 0.1, "hole_barrier_eV": 0.1, "interface_dipole_eV": 0.03, "shortest_distance_across_A": 0.05}, "definitions": {"electron_barrier_eV": "The substrate's conduction edge less the Fermi level.", "hole_barrier_eV": "The Fermi level less the substrate's valence edge.", "work_of_separation_J_per_m2": "The energy to part the interface into two relaxed slabs, with the film still strained.", "shortest_distance_across_A": "The shortest distance between an atom of the substrate and one of the film.", "interface_dipole_eV": "How far joining raises the film's levels against the substrate's, from where a common vacuum level puts them.", "standard_errors": "Rough allowances for tied endings, a field in a slab, charge in r²SCAN's bands or a semimetal's gap on the k-mesh. They aren't statistical, and leave out the method's own error."}, "search": ["the learned potential PET-MAD, with D3's dispersion, relaxed 96 placings of 6 pairs of endings, and has a work of separation of 1.64 J/m² for this one", "ZnWO₄ ends, before relaxing and in one cell of its face, in O, O at 1.1 Å, ZnWO₂ at 1.8 Å, ZnWO₂ at 2.8 Å (the cut goes through a plane of O₂, and leaves it partly filled, with O)", "Ni₂Si ends, before relaxing and in one cell of its face, in Ni, Si at 0.6 Å, Ni at 1.0 Å, Ni at 1.9 Å"], "other_endings": ["in the same DFT with Ni₂Si ending in Si, Ni at 0.4 Å, Ni at 1.2 Å, Si at 1.6 Å, which ranks 0.02 J/m² behind: electron barrier 0.79 eV, hole barrier 3.56 eV, dipole −0.98 eV and work of separation 1.49 J/m², with a bare work function of 5.00 eV for Ni₂Si and Si–O nearest across (its joined cell's furthest atom, of Zn, moved 0.80 Å)", "in the same DFT with ZnWO₄ ending in ZnWO₂, O₂ at 0.8 Å, O₂ at 2.0 Å, ZnWO₂ at 2.7 Å, which ranks 0.20 J/m² behind: electron barrier 0.29 eV, hole barrier 4.06 eV, dipole −0.50 eV and work of separation 1.33 J/m², with a bare ionisation energy of 9.32 eV for ZnWO₄ and Si–O nearest across (its joined cell's furthest atom, of W, moved 0.39 Å; less sure, for charge in r²SCAN's own bands)", "another pair of endings ties with the first, in this ranking or in the potential's alone, so its values could have come first"], "bonding": "shortest distance across 1.75 Å (Si–O, the film's atom first); contacts within 1.17 times their covalent radii and 0.7 Å of both atoms' shortest: Si–O 2.8 per nm² at 1.75 Å, Ni–O 5.5 per nm² at 1.92–2.01 Å, Ni–Zn 5.5 per nm² at 2.37–2.69 Å", "structure": {"cell_A": [[4.908, 0.0, 0.0], [-0.039, 7.354, 0.0], [0.0, 0.0, 46.08]], "symbols": "O O W Zn O O O O Zn W O O O O W Zn O O O O Zn W O O O O W Zn O O O O Zn W O O O O W Zn O O O O Zn W O O O O W Zn O O O O Zn W O O Ni Si Ni Ni Si Ni Ni Si Ni Ni Si Ni Ni Si Ni Ni Si Ni Ni Si Ni Ni Si Ni Ni Si Ni Ni Si Ni Ni Si Ni Ni Si Ni Ni Si Ni Ni Si Ni Ni Si Ni Ni Si Ni", "substrate_atoms": 60, "positions_from_the_learned_potential_A": [[0.73, 0.32, 6.64], [2.9, 6.49, 7.87], [1.41, 0.09, 8.17], [1.43, 3.78, 8.75], [2.09, 1.82, 8.52], [0.52, 5.5, 8.55], [4.75, 0.37, 9.35], [3.23, 4.18, 9.36], [3.7, 2.01, 9.72], [3.82, 5.89, 9.64], [2.31, 6.78, 10.26], [0.53, 3.03, 10.37], [4.55, 5.7, 11.28], [2.83, 1.99, 11.5], [1.28, 2.97, 12.02], [1.29, 6.64, 11.96], [2.04, 4.57, 12.21], [0.38, 1.06, 12.26], [4.64, 3.28, 13.06], [2.96, 7.1, 13.09], [3.72, 5.06, 13.29], [3.74, 1.37, 13.31], [2.19, 2.35, 13.82], [0.51, 6.03, 13.97], [4.48, 1.26, 14.94], [2.8, 4.94, 15.09], [1.25, 5.93, 15.6], [1.27, 2.23, 15.62], [2.03, 0.19, 15.82], [0.34, 4.02, 15.85], [4.6, 6.23, 16.66], [2.96, 2.7, 16.7], [3.72, 0.66, 16.9], [3.7, 4.32, 16.92], [2.15, 5.3, 17.42], [0.51, 1.63, 17.57], [4.44, 4.22, 18.55], [2.8, 0.54, 18.7], [1.25, 1.53, 19.2], [1.23, 5.18, 19.22], [1.99, 3.15, 19.43], [0.31, 6.97, 19.46], [4.61, 1.84, 20.27], [2.91, 5.65, 20.35], [3.68, 3.63, 20.42], [3.67, 7.27, 20.52], [2.16, 0.9, 21.03], [0.45, 4.59, 21.23], [4.39, 7.21, 22.15], [2.7, 3.43, 22.28], [1.12, 4.5, 22.87], [1.22, 0.68, 22.72], [1.88, 6.1, 23.19], [0.24, 2.48, 23.03], [4.5, 4.74, 23.89], [2.61, 1.21, 24.13], [3.23, 6.11, 24.8], [3.55, 2.75, 23.93], [2.14, 3.9, 24.58], [4.39, 2.61, 25.6], [4.46, 0.75, 39.44], [3.26, 6.26, 38.95], [0.95, 6.26, 38.57], [2.57, 0.75, 37.77], [0.33, 0.75, 37.35], [3.96, 6.26, 36.65], [1.51, 6.26, 36.11], [2.77, 0.75, 35.46], [0.15, 0.74, 35.07], [3.38, 6.27, 34.23], [0.76, 6.25, 33.85], [2.01, 0.74, 33.19], [4.47, 0.75, 32.59], [3.21, 6.25, 31.93], [0.92, 6.26, 31.58], [2.62, 0.74, 30.71], [0.32, 0.74, 30.35], [3.97, 6.26, 29.65], [1.51, 6.25, 29.15], [2.74, 0.71, 28.4], [0.14, 0.75, 28.05], [3.41, 6.26, 27.19], [0.73, 6.28, 26.85], [1.97, 0.68, 26.19], [4.44, 4.43, 39.44], [3.28, 2.58, 38.95], [0.97, 2.59, 38.57], [2.55, 4.42, 37.77], [0.31, 4.42, 37.35], [3.98, 2.58, 36.65], [1.53, 2.58, 36.11], [2.75, 4.43, 35.46], [0.13, 4.42, 35.07], [3.4, 2.6, 34.23], [0.78, 2.58, 33.85], [1.99, 4.42, 33.19], [4.45, 4.42, 32.59], [3.23, 2.58, 31.93], [0.95, 2.58, 31.58], [2.58, 4.42, 30.74], [0.29, 4.42, 30.36], [4.01, 2.57, 29.68], [1.56, 2.57, 29.14], [2.78, 4.44, 28.47], [0.12, 4.4, 28.08], [3.3, 2.56, 27.28], [0.75, 2.54, 26.8], [1.9, 4.44, 26.4]], "relaxed_positions_A": [[0.73, 0.32, 6.64], [2.9, 6.49, 7.87], [1.41, 0.09, 8.17], [1.43, 3.78, 8.75], [2.09, 1.82, 8.52], [0.52, 5.5, 8.55], [4.75, 0.37, 9.35], [3.23, 4.18, 9.36], [3.7, 2.01, 9.72], [3.82, 5.89, 9.64], [2.31, 6.78, 10.26], [0.53, 3.03, 10.37], [4.55, 5.7, 11.28], [2.83, 1.99, 11.5], [1.28, 2.97, 12.02], [1.29, 6.64, 11.96], [2.04, 4.57, 12.21], [0.38, 1.06, 12.26], [4.64, 3.28, 13.06], [2.96, 7.1, 13.09], [3.72, 5.06, 13.29], [3.74, 1.37, 13.31], [2.19, 2.35, 13.82], [0.51, 6.03, 13.97], [4.48, 1.26, 14.94], [2.8, 4.94, 15.09], [1.25, 5.93, 15.6], [1.27, 2.23, 15.62], [2.03, 0.19, 15.82], [0.34, 4.02, 15.85], [4.6, 6.23, 16.66], [2.96, 2.7, 16.7], [3.72, 0.66, 16.9], [3.7, 4.32, 16.92], [2.15, 5.3, 17.42], [0.51, 1.63, 17.57], [4.44, 4.22, 18.55], [2.8, 0.54, 18.7], [1.25, 1.53, 19.2], [1.23, 5.18, 19.22], [1.99, 3.15, 19.43], [0.31, 6.97, 19.46], [4.61, 1.84, 20.26], [2.91, 5.65, 20.33], [3.67, 3.62, 20.49], [3.67, 7.26, 20.54], [2.16, 0.9, 21.02], [0.45, 4.59, 21.2], [4.4, 7.21, 22.15], [2.69, 3.43, 22.28], [1.13, 4.5, 22.86], [1.23, 0.71, 22.75], [1.88, 6.1, 23.16], [0.24, 2.49, 23.02], [4.5, 4.73, 23.88], [2.65, 1.21, 24.11], [3.23, 6.13, 24.83], [3.56, 2.77, 23.97], [2.11, 3.88, 24.57], [4.42, 2.57, 25.62], [4.4, 0.74, 39.47], [3.2, 6.25, 38.97], [0.89, 6.26, 38.6], [2.5, 0.74, 37.8], [0.26, 0.74, 37.38], [3.89, 6.25, 36.68], [1.45, 6.25, 36.14], [2.71, 0.74, 35.49], [0.09, 0.73, 35.1], [3.32, 6.26, 34.26], [0.7, 6.24, 33.88], [1.95, 0.74, 33.22], [4.4, 0.74, 32.62], [3.15, 6.25, 31.96], [0.87, 6.25, 31.6], [2.59, 0.73, 30.74], [0.33, 0.74, 30.35], [3.96, 6.25, 29.69], [1.5, 6.25, 29.14], [2.76, 0.71, 28.44], [0.14, 0.75, 28.06], [3.41, 6.26, 27.19], [0.72, 6.28, 26.85], [1.99, 0.68, 26.22], [4.38, 4.42, 39.47], [3.22, 2.57, 38.97], [0.91, 2.58, 38.6], [2.48, 4.41, 37.8], [0.24, 4.42, 37.38], [3.91, 2.58, 36.68], [1.47, 2.57, 36.14], [2.69, 4.42, 35.49], [0.07, 4.41, 35.1], [3.34, 2.59, 34.26], [0.72, 2.57, 33.88], [1.93, 4.41, 33.22], [4.38, 4.41, 32.62], [3.17, 2.57, 31.96], [0.89, 2.57, 31.6], [2.56, 4.41, 30.75], [0.3, 4.41, 30.36], [3.98, 2.57, 29.72], [1.53, 2.57, 29.14], [2.78, 4.44, 28.48], [0.11, 4.4, 28.07], [3.29, 2.56, 27.28], [0.77, 2.54, 26.83], [1.91, 4.46, 26.39]], "largest_force_eV_per_A": 0.068}, "notes_on_the_results": {"warnings": ["ZnWO₄'s bare levels, and so the dipole, are those of its partly filled plane, and may be far from a real surface's. So may the line-up, where the crystals hardly bond."]}, "run_times": ["structure search with the learned potential PET-MAD and D3 (108 atoms): 543 s on 16 vCPUs (AMD EPYC).", "r²SCAN+rVV10 potentials and edges of a bulk crystal in our DFT code (12 atoms): 11 s on 16 vCPUs (Intel Xeon).", "HSE06 band edges of a bulk crystal in our DFT code (12 atoms): 9 s on 16 vCPUs (AMD EPYC).", "r²SCAN+rVV10 relaxation of a slab in our DFT code, 7 runs (48 to 108 atoms): 55 to 631 s each on 16 vCPUs (AMD EPYC, Intel Xeon).", "r²SCAN+rVV10 single point of a slab in our DFT code, 7 runs (48 to 108 atoms): 56 to 903 s each on 16 vCPUs (Intel Xeon)."]}